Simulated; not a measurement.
{"film": "amorphous In–Ga–Zn oxide (In:Ga:Zn = 5:1:3)", "defect": "one H in an oxygen vacancy", "series": "Single H atoms in oxygen vacancies in amorphous In–Ga–Zn oxide (In:Ga:Zn = 5:1:3), from site to site", "method": "Plane-wave PAW DFT in our DFT code, at the one k-point (¼, ¼, ¼) and at the film's own fixed lattice. r²SCAN found the structures, with the middle of a smooth cutoff at 330 eV in the searches and then at 540 eV. HSE06, DD-PBE0 and HISS are single points at those structures, at 510 eV. DD-PBE0 has 1/ε∞ = 0.255 of exact exchange, by the film's calculated ε∞, and HISS is a double range-separated hybrid. An even number of electrons was relaxed without spin, and then tested for a lower magnetic state in r²SCAN, but in the hybrids only at saddles with a narrow gap. \"HSE06, relaxed\" is no single point, but has each structure converged again in HSE06. At each charge DFT relaxed starting structures about the site, and for a full shell that stayed there a learned potential proposed more. The lowest form at the site was taken, which needn't be the lowest in the cell. Where hops were searched, it then settled, step by step, into any lower minimum that it reaches with its electrons kept, either over less than 0.2 eV or, if that minimum is no hop away, by a way no higher than its lowest hop. Values are for the settled form unless they say otherwise. Only forms with the H on metal were searched, and a hydroxyl beside trapped electrons may lie lower. Further electrons count as the defect's if a metal within 4.2 Å of the H has a good share of them, so their trap may be a new bond beside it. Some starts at −1 moved metals or an O by 1 to 3 Å to make room for one, and how fast such a form arises is unknown. The learned potential followed up only the first round of those starts, and only where that gave a new or lower form. A hop moves an O or H by over 1.5 Å to another site, or changes what an H is bonded to. It keeps any trapped electrons at every minimum and saddle on its way, and in r²SCAN has a barrier back of at least 0.15 eV. Its barrier is r²SCAN's highest saddle over the start, with no zero-point energy or correction for images. Where it has several, those within 0.1 eV of that one were tested too, and some lower ones, as where its prefactor is large. Its rate adds the waiting time over any of them that lengthens the wait by a quarter or more in some method. An untested one may still be the slowest. A rate is along that one way, and counts no time in any minimum but the start. A hop's end may fall further. A single hop may be undone, so these aren't the activation energies of diffusion. Climbing-image nudged elastic bands (NEBs) ran towards the likeliest neighbouring minima. A saddle was sought at each hump, and any that converged was relaxed down both sides, until saddles, or NEBs with no hump, joined the two ends, or a few rounds had run. The lowest hops found are given, with each sort of end in turn. Rates are from harmonic transition-state theory with quantum modes and no thermal expansion, times Skodje and Truhlar's tunnelling factor for a parabolic barrier. A prefactor is one saddle's rate divided by exp(−barrier/kT), so it includes the zero-point energy, which the barrier leaves out. Every method's rate has r²SCAN's prefactor, in which any other mode within 15 cm⁻¹ of zero counts as 15. The modes are the whole cell's, at the lower cutoff. Structures and charges are r²SCAN's. In, Ga and Zn count as bonded to O within 2.65, 2.35 and 2.5 Å, and to H within 2.45, 2.2 and 2.25. A bond to O is broken or made if it passes that by 0.15 Å on both sides. Coordinates are in Å from the O, the vacant site, the H or the middle of two H.", "film's_making": "The film is modelled by 6 cubic, periodic and stoichiometric cells of 168 atoms, with no surface and no hydrogen of their own. A learned potential cooled each from a melt, at 10 K/ps from 1,900 to 700 K, at no pressure. 2 more of this film's cells were dropped for beginning to crystallise. r²SCAN relaxed the cells to zero pressure, though a cube keeps a shear stress of about 1 GPa, and aged them: it put a vacancy (neutral, and +2) or a proton at each O, or a hydride beside each metal atom, relaxed, undid that and relaxed again, and kept any form that was over 0.04 eV lower with no O–O or metal–metal bond. A wider search can still find lower ones. A sputtered or ALD film isn't made so, and its structure may differ.", "known_errors": "At 34 sites r²SCAN's search was repeated with twice the effort and another seed. Of their 50 lowest barriers, 37 stayed within 0.05 eV. The rest moved by a median of 24%, and three several-fold, mostly as the defect began in another form. At the full cutoff and with opposite finite differences, 12 hops' r²SCAN prefactors moved by 0.08 of a decade (root mean square; 20%), but the harmonic approximation itself wasn't tested. Converged again in cells eight times as large, in r²SCAN at the lower cutoff, 61 barriers moved by 0.10 eV (root mean square; 12% of their mean), and most where the defect rearranges the film widely. Nine more had saddles whose filled level lay over r²SCAN's conduction edge or within 0.3 eV of it, and at least four of those ionised. Even with their electrons kept at the defect, the nine fell by 25% on average (17% in HSE06 at those structures), and two by over 75%. At the same structures, 31 r²SCAN barriers differed in VASP by 0.05 eV (root mean square; 6%). Against the RPA at the same structures, 36 barriers of defects with H were on average 12% lower in r²SCAN, and 7 to 8% in HSE06 and DD-PBE0, while HISS's scattered by 12%. For 24 of bare vacancies, the root mean square difference was 5% in HSE06 and DD-PBE0, 10% in r²SCAN and 14% in HISS.", "lab_check": "We found no measured barrier or rate that is known to be this defect's, so these values are unchecked. Models of films' anneals and transistors' drift that were built on like calculations have missed their tests against measurements.", "cell": {"atoms": "In40 Ga8 Zn24 O96", "side_Å": 12.89, "film's_density_g/cm³": 6.31}, "site": "cell 1, site 118 (In3Zn), an O that was chosen at random, apart from its cell's others", "charges": [{"charge": "+1", "start": {"vacant_O_site_in_the_perfect_film": {"its_metals_(and_how_many_O_each_has)": "Zn at 1.86 Å (4 O), In at 2.17 Å (6 O), In at 2.21 Å (6 O), In at 2.23 Å (6 O)", "Bader_charge_e": -1.28, "electron's_potential_energy_over_the_mean_at_O_eV": -0.16}, "hydrogen_is": "H on metal", "hydrogen": [{"nearest_O_Å": 2.656, "its_metals": "Zn at 1.60 Å (3 O), In at 2.05 Å (5 O)", "Bader_charge_e": -0.46}]}, "search": "36 relaxations at neighbouring places, 34 NEBs and 39 saddles", "hops": [{"hop": "from H on metal to a hydroxyl", "saddles_on_the_way": 1, "H_moves_Å": [2.45], "film's_change": {"furthest_move": "Zn by 0.56 Å", "move_over_0.5_Å": "1 Zn"}, "saddle": {"its_unstable_mode_moves_most": "H", "hydrogen": [{"nearest_O_Å": 1.42, "next_O_Å": 2.48, "between_those_O_Å": 2.87, "nearest_O's_metals": "Zn at 1.94 Å (4 O), In at 2.08 Å (5 O), In at 2.23 Å (5 O)", "its_metals": "Zn at 1.68 Å (3 O), In at 2.31 Å (5 O)", "Bader_charge_e": 0.0}], "atoms_within_3.5_Å_of_the_moving_H_xyz": "H 0.00 0.00 0.00; O -0.03 -1.00 1.01; Zn -0.61 0.67 -1.42; In 1.86 -0.20 1.35; O -1.44 -1.39 -1.45; In -2.06 -0.23 1.54; O -0.96 1.44 1.98; In 0.12 2.58 0.74; Zn -0.03 -2.93 0.87; O 2.12 -1.31 -1.96; In 0.27 -2.37 -2.26; O 1.87 1.89 1.94; O 3.30 0.71 0.04; O 0.89 1.15 -3.05; O -2.02 1.32 -2.44; In 2.75 0.67 -1.97", "imaginary_wavenumber_cm⁻¹": 1146}, "end": {"hydrogen_is": "a hydroxyl", "hydrogen": [{"nearest_O_Å": 1.022, "next_O_Å": 1.56, "between_those_O_Å": 2.55, "nearest_O's_metals": "Zn at 1.99 Å (4 O), In at 2.15 Å (5 O), In at 2.32 Å (5 O)", "Bader_charge_e": 0.61}], "trapped_electrons": {"of_the_highest_filled_level": "Zn with 2 O has 24% (and gains 0.65 e), In with 5 O has 10% (and gains 0.37 e)", "closest_of_those_metals": "Zn–In at 2.68 Å, against 3.24 in the perfect film"}}, "end_over_the_start_eV": {"r²SCAN": 0.01, "HSE06": -0.07, "DD-PBE0": -0.05, "HISS": 0.13, "HSE06, relaxed": -0.07}, "barrier_eV": {"r²SCAN": 1.08, "HSE06": 1.16, "DD-PBE0": 1.17, "HISS": 1.4, "HSE06, relaxed": 1.15}, "barrier's_range_across_methods": {"eV": 0.32, "percent_of_their_mean": 27}, "zero-point_change_eV": -0.06, "rates": {"100 °C": {"prefactor_THz": 71.0, "log10_of_the_rate_per_second": {"r²SCAN": -0.7, "HSE06": -1.8, "DD-PBE0": -2.0, "HISS": -5.0, "HSE06, relaxed": -1.7}, "range_in_decades": 4.3, "H's_rate_over_D's": 3.2}, "250 °C": {"prefactor_THz": 29.0, "log10_of_the_rate_per_second": {"r²SCAN": 3.1, "HSE06": 2.3, "DD-PBE0": 2.1, "HISS": 0.0, "HSE06, relaxed": 2.3}, "range_in_decades": 3.1, "H's_rate_over_D's": 2.0}, "400 °C": {"prefactor_THz": 20.0, "log10_of_the_rate_per_second": {"r²SCAN": 5.2, "HSE06": 4.7, "DD-PBE0": 4.5, "HISS": 2.9, "HSE06, relaxed": 4.7}, "range_in_decades": 2.4, "H's_rate_over_D's": 1.7}}}, {"hop": "from H on metal to a hydroxyl", "saddles_on_the_way": 2, "H_moves_Å": [2.41], "film's_change": {"furthest_move": "Zn by 0.59 Å", "move_over_0.5_Å": "1 Zn", "bonds_broken": "1 In–O and 1 Zn–O", "bonds_made": "2 Zn–O"}, "saddle": {"its_unstable_mode_moves_most": "H", "hydrogen": [{"nearest_O_Å": 1.47, "its_metals": "Zn at 1.75 Å (3 O), In at 2.31 Å (5 O), In at 2.35 Å (5 O)", "Bader_charge_e": -0.08}], "atoms_within_3.5_Å_of_the_moving_H_xyz": "H 0.00 0.00 0.00; O 0.91 -0.86 -0.77; Zn -1.51 0.81 -0.39; In 0.68 0.12 2.21; In 1.82 1.08 -1.02; O 0.03 1.50 -2.17; In -0.84 -2.20 -1.29; O -2.44 -1.08 -0.34; O 2.33 1.04 0.99; O -1.05 -1.03 2.55; O 0.11 -3.16 0.35; In 2.21 -2.54 0.23; O 2.29 -1.49 2.14; Zn -0.98 -2.79 1.86", "imaginary_wavenumber_cm⁻¹": 1244}, "end": {"hydrogen_is": "a hydroxyl", "hydrogen": [{"nearest_O_Å": 0.972, "next_O_Å": 2.44, "between_those_O_Å": 2.67, "nearest_O's_metals": "In at 2.23 Å (5 O), In at 2.41 Å (6 O), In at 2.50 Å (6 O)", "Bader_charge_e": 0.49}], "trapped_electrons": {"of_the_highest_filled_level": "Zn with 3 O has 21% (and gains 0.60 e), In with 5 O has 9% (and gains 0.34 e)", "closest_of_those_metals": "Zn–In at 2.83 Å, against 3.24 in the perfect film"}}, "end_over_the_start_eV": {"r²SCAN": 0.34, "HSE06": 0.31, "DD-PBE0": 0.33, "HISS": 0.61, "HSE06, relaxed": 0.31}, "barrier_eV": {"r²SCAN": 1.35, "HSE06": 1.46, "DD-PBE0": 1.48, "HISS": 1.75, "HSE06, relaxed": 1.46}, "barrier's_range_across_methods": {"eV": 0.41, "percent_of_their_mean": 27}, "zero-point_change_eV": -0.09, "rates": {"100 °C": {"prefactor_THz": 1000.0, "log10_of_the_rate_per_second": {"r²SCAN": -3.1, "HSE06": -4.7, "DD-PBE0": -5.0, "HISS": -8.7, "HSE06, relaxed": -4.6}, "range_in_decades": 5.5, "H's_rate_over_D's": 3.7}, "250 °C": {"prefactor_THz": 340.0, "log10_of_the_rate_per_second": {"r²SCAN": 1.6, "HSE06": 0.5, "DD-PBE0": 0.2, "HISS": -2.4, "HSE06, relaxed": 0.5}, "range_in_decades": 3.9, "H's_rate_over_D's": 2.2}, "400 °C": {"prefactor_THz": 230.0, "log10_of_the_rate_per_second": {"r²SCAN": 4.3, "HSE06": 3.4, "DD-PBE0": 3.2, "HISS": 1.2, "HSE06, relaxed": 3.5}, "range_in_decades": 3.1, "H's_rate_over_D's": 1.8}}}, {"hop": "H moves among the metals", "saddles_on_the_way": 1, "H_moves_Å": [3.46], "film's_change": {"furthest_move": "O by 0.90 Å", "move_over_0.5_Å": "3 O and 1 Zn", "bonds_broken": "1 Ga–O", "bonds_made": "3 Zn–O"}, "saddle": {"its_unstable_mode_moves_most": "H", "hydrogen": [{"nearest_O_Å": 2.226, "its_metals": "Ga at 1.63 Å (3 O), Zn at 2.04 Å (4 O)", "Bader_charge_e": -0.4}], "atoms_within_3.5_Å_of_the_moving_H_xyz": "H 0.00 0.00 0.00; Ga 0.92 0.32 -1.31; Zn -0.41 1.88 0.69; O 0.65 -1.97 -0.80; O -0.01 2.00 -1.18; O 1.28 1.29 1.79; O -2.17 -1.44 -0.13; O -1.74 0.93 1.82; Zn -0.79 -2.51 0.65; O 2.69 0.10 -0.72; In -0.02 0.07 2.95; In 2.58 -2.15 0.01; O 1.23 0.00 -3.16; Zn 3.04 1.29 0.81; In -2.58 -0.85 -2.11", "imaginary_wavenumber_cm⁻¹": 115}, "end": {"hydrogen_is": "H on metal", "hydrogen": [{"nearest_O_Å": 2.417, "its_metals": "Ga at 1.59 Å (3 O), In at 2.24 Å (5 O)", "Bader_charge_e": -0.42}]}, "end_over_the_start_eV": {"r²SCAN": 2.01, "HSE06": 2.07, "DD-PBE0": 2.08, "HISS": 2.21, "HSE06, relaxed": 2.08}, "barrier_eV": {"r²SCAN": 2.52, "HSE06": 2.59, "DD-PBE0": 2.6, "HISS": 2.83, "HSE06, relaxed": 2.6}, "barrier's_range_across_methods": {"eV": 0.31, "percent_of_their_mean": 12}, "zero-point_change_eV": -0.04, "rates": {"100 °C": {"prefactor_THz": 19.0, "log10_of_the_rate_per_second": {"r²SCAN": -20.8, "HSE06": -21.7, "DD-PBE0": -21.9, "HISS": -25.0, "HSE06, relaxed": -21.8}, "range_in_decades": 4.2, "H's_rate_over_D's": 1.0}, "250 °C": {"prefactor_THz": 16.0, "log10_of_the_rate_per_second": {"r²SCAN": -11.1, "HSE06": -11.7, "DD-PBE0": -11.9, "HISS": -14.1, "HSE06, relaxed": -11.8}, "range_in_decades": 3.0, "H's_rate_over_D's": 1.0}, "400 °C": {"prefactor_THz": 15.0, "log10_of_the_rate_per_second": {"r²SCAN": -5.7, "HSE06": -6.2, "DD-PBE0": -6.3, "HISS": -8.0, "HSE06, relaxed": -6.3}, "range_in_decades": 2.3, "H's_rate_over_D's": 1.0}}}]}], "note_on_the_runs": "A run of rough relaxations has up to four, with the time of all and the steps of the longest.", "run_times": ["rough r²SCAN relaxations of a search, in our DFT code, 9 runs (168 atoms): 335 to 478 s each on 8 vCPUs (AMD EPYC).", "rough r²SCAN bands, with their saddles and descents, in our DFT code, 34 runs (168 atoms): 203 to 2,567 s each on 8 vCPUs (AMD EPYC, Intel Xeon).", "r²SCAN saddle search and single point, in our DFT code, 3 runs (168 atoms): 283 to 310 s each on 8 vCPUs (AMD EPYC).", "single points in HSE06, DD-PBE0, HISS, with the search for lower states, in our DFT code, 6 runs (168 atoms): 38 to 51 s each on one H200.", "HSE06 saddle search and single point, in our DFT code, 3 runs (168 atoms): 27 to 30 s each on one H200.", "r²SCAN relaxation and single point, in our DFT code, 3 runs (168 atoms): 249 to 276 s each on 8 vCPUs (AMD EPYC).", "HSE06 relaxation and single point, in our DFT code, 3 runs (168 atoms): 24 to 33 s each on one H200.", "the whole cell's rough r²SCAN force constants, by finite differences, in our DFT code, 4 runs (168 atoms): 181 to 210 s each on one H200."]}